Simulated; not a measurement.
{"material": "P-4m2 Ga₂AsP(112) [zincblende (110)] on P2₁/c La₂Si₂O₇(011)", "family": "junctions of semiconductors and insulators", "design": {"substrate": "La2Si2O7", "film": "Ga2AsP", "fit": 1}, "method": "One abrupt interface between two stoichiometric slabs in vacuum, at 0 K, with the film strained to the substrate. Indices are on the axes of each space group's standard setting. Each crystal was relaxed beforehand in r²SCAN+rVV10 in VASP. The learned potential PET-MAD ranked its faces and endings, and with D3 chose the arrangement, and but for magnetic metals and some other magnets set the film's thinning and inner displacements and each slab's far face, which DFT holds as they are. r²SCAN+rVV10 in our DFT code (PAW, 480 eV, dipole correction) relaxed up to 6 Å on each side of the interface, and the same atoms of each slab alone, for up to three pairs of endings. The values are those of the pair with the highest work of separation less the cost of its two cuts, which is the potential's less what the bare slabs gain in DFT. Band edges are those of the unstrained bulk crystals in HSE06, plus any spin–orbit shift from r²SCAN in VASP, lined up by the atoms' potentials in each slab's middle, and followed to the interface along any field there.", "check_against_measurements": {"summary": "The valence offsets were compared with published measurements on 103 pairs, whatever face was measured, and the conduction offsets on 40, many of them derived from measured gaps. They were 0.91 and 0.93 eV off (root mean square). Half of the valence offsets were within 0.38 eV, but 19 missed by over 1 eV, and the worst by 3.9 eV. Sorted afterwards, those with a face that is said to be made neutral by a partly filled plane, or with a warning of a field, did no better than predicting no change, and those with a gap of over 6 eV were about 1.2 eV off. The work and the dipole are unchecked. About a fifth of the library was added after this comparison: most of its magnets, ordered alloys and semimetals, every crystal of over 24 atoms, and those with Pr, Nd or a noble gas.", "properties": {"valence offset": {"bar": "missed, with a mean error in a change of 0.92 eV, against a bar of 0.35 and 1.76 for predicting no change", "least_change_taken_as_resolved": "0.95 eV"}, "conduction offset": {"bar": "missed, with a mean error in a change of 0.70 eV, against a bar of 0.35 and 1.42 for predicting no change", "least_change_taken_as_resolved": "0.95 eV"}}}, "warnings": ["Only those faces of La₂Si₂O₇ that have small cells were tried, so it may have one of lower energy.", "Ga₂AsP is a small ordered cell, which stands for a crystal whose mixed atoms are usually disordered. Its gap and band edges may differ from a random one's by a few tenths of an eV.", "Nothing tests how far the two crystals would react in time, or whether this interface could be grown. Other faces, endings or oxygen contents can give very different values."], "caution": "Some of these results are doubtful; see the notes after them.", "substrate": {"formula": "La2Si2O7", "space_group": "P2_1/c", "lattice_lengths_A": [5.424, 8.746, 14.177], "face": "(011)", "cells_in_the_ending": 1, "outer_planes_before_relaxing": "La, La at 0.4 Å, O₂ at 0.9 Å, O₃ at 1.4 Å (the cut goes through a plane of La₂O, and leaves it partly filled, with La)", "on_the_relaxed_bare_face": "each element's outermost atom lies at a depth of 0.0 Å for La, 0.2 Å for O and 1.2 Å for Si", "hse06_gap_eV": 6.95, "r2scan_rvv10_gap_without_spin_orbit_coupling_eV": 5.57, "spin_orbit_coupling_included": true, "bare_ionisation_energy_eV": 5.21, "bare_electron_affinity_eV": -1.74}, "film": {"formula": "Ga2AsP", "space_group": "P-4m2", "lattice_lengths_A": [3.912, 3.912, 5.561], "face": "(112)", "cells_in_the_ending": 1, "outer_planes_before_relaxing": "Ga₂AsP, Ga₂AsP at 2.0 Å", "on_the_relaxed_bare_face": "each element's outermost atom lies at a depth of 0.0 Å for As, 0.1 Å for P and 0.7 Å for Ga", "note": "The lattice lengths are the unstrained crystal's, and the bare levels the strained film's.", "hse06_gap_eV": 1.76, "r2scan_rvv10_gap_without_spin_orbit_coupling_eV": 1.45, "spin_orbit_coupling_included": true, "bare_ionisation_energy_eV": 5.35, "bare_electron_affinity_eV": 3.59}, "fit": "2 cells of Ga₂AsP(112) on 1 of La₂Si₂O₇(011), with [1-10] along [100], in 85.6 Å² and 228 atoms; the film is strained by +0.6% and −2.0% in the plane and +0.7% along its normal", "values": {"valence_offset_eV": 2.77, "conduction_offset_eV": -2.42, "work_of_separation_J_per_m2": 0.79, "shortest_distance_across_A": 1.96, "interface_dipole_eV": 2.92, "alignment": "straddling (type I), with the lower conduction edge in Ga₂AsP and the higher valence edge in Ga₂AsP"}, "standard_errors": {}, "definitions": {"valence_offset_eV": "The film's valence edge less the substrate's.", "conduction_offset_eV": "The film's conduction edge less the substrate's.", "work_of_separation_J_per_m2": "The energy to part the interface into two relaxed slabs, with the film still strained.", "shortest_distance_across_A": "The shortest distance between an atom of the substrate and one of the film.", "interface_dipole_eV": "How far joining raises the film's levels against the substrate's, from where a common vacuum level puts them."}, "search": ["the learned potential PET-MAD, with D3's dispersion, relaxed 32 placings, and has a work of separation of 0.75 J/m² for this one", "La₂Si₂O₇ ends, before relaxing and in one cell of its face, in La, La at 0.4 Å, O₂ at 0.9 Å, O₃ at 1.4 Å (the cut goes through a plane of La₂O, and leaves it partly filled, with La)", "Ga₂AsP ends, before relaxing and in one cell of its face, in Ga₂AsP, Ga₂AsP at 2.0 Å", "Ga₂AsP's indices are on its ordered cell's axes, and its (112) is the (110) face of its parent zincblende"], "other_endings": [], "bonding": "shortest distance across 1.96 Å (Ga–O, the film's atom first); contacts within 1.17 times their covalent radii and 0.7 Å of both atoms' shortest: Ga–O 3.5 per nm² at 1.96–2.07 Å, P–La 2.3 per nm² at 2.87–3.07 Å, As–La 2.3 per nm² at 3.18–3.30 Å", "structure": {"cell_A": [[5.424, 0.0, 0.0], [-0.094, 15.782, 0.0], [0.0, 0.0, 60.48]], "symbols": "La La O O O O O La O Si O O Si O Si Si O O O La O O O O La O O O Si Si O Si O O Si O La O O O O O La La La La O O O O O La O Si O O Si O Si Si O O O La O O O O La O O O Si Si O Si O O Si O La O O O O O La La La La O O O O O La O Si O O Si O Si Si O O O La O O O O La O O O Si Si O Si O O Si O La O O O O O La La Ga As P Ga Ga As P Ga Ga As P Ga Ga As P Ga Ga As P Ga Ga As P Ga Ga As P Ga Ga As P Ga Ga As P Ga Ga As P Ga Ga As P Ga Ga As P Ga Ga As P Ga Ga As P Ga Ga As P Ga Ga As P Ga Ga As P Ga Ga As P Ga Ga As P Ga Ga As P Ga Ga As P Ga Ga As P Ga Ga As P Ga Ga As P Ga", "substrate_atoms": 132, "positions_from_the_learned_potential_A": [[4.16, 8.81, 7.78], [4.36, 2.79, 7.98], [2.6, 10.46, 7.99], [-0.06, 10.71, 8.35], [1.25, 2.45, 8.21], [4.0, 0.8, 8.6], [0.51, 7.66, 8.44], [3.93, 12.67, 8.99], [2.92, 4.25, 9.18], [1.4, 10.67, 9.09], [3.04, 7.55, 9.3], [0.16, 4.46, 9.25], [1.49, 3.54, 9.39], [5.3, 14.54, 9.66], [1.48, 7.85, 9.73], [4.06, 15.57, 9.84], [1.75, 12.05, 9.82], [2.79, 14.56, 9.98], [1.4, 9.43, 10.16], [4.2, 5.78, 10.63], [1.45, 2.93, 10.93], [1.0, 6.94, 10.96], [4.53, 12.32, 11.07], [4.27, 0.71, 11.19], [1.28, 13.65, 11.57], [3.96, 10.02, 12.15], [2.75, 4.85, 12.31], [3.74, 7.36, 12.4], [1.52, 3.78, 12.32], [4.14, 11.61, 12.46], [0.16, 4.64, 12.59], [4.21, 0.27, 12.74], [-0.08, 15.01, 13.09], [2.79, 12.22, 13.13], [3.97, 8.76, 13.14], [2.75, 15.26, 13.17], [1.4, 6.82, 13.29], [-0.04, 11.92, 13.46], [1.87, 2.88, 13.61], [4.5, 1.54, 13.7], [5.34, 8.67, 14.03], [2.75, 8.84, 14.24], [4.08, 3.81, 14.43], [1.36, 0.88, 14.59], [4.07, 13.66, 14.86], [1.35, 10.73, 15.02], [2.68, 5.7, 15.22], [0.09, 5.87, 15.42], [0.93, 13.0, 15.76], [3.55, 11.66, 15.85], [0.04, 2.62, 16.0], [4.02, 7.72, 16.16], [2.58, 15.06, 16.29], [1.45, 5.78, 16.32], [2.63, 2.32, 16.33], [-0.01, 15.32, 16.36], [1.21, 14.27, 16.71], [5.3, 9.88, 16.82], [1.28, 2.92, 17.01], [3.94, 10.74, 17.11], [1.74, 7.15, 17.12], [2.71, 9.69, 17.22], [1.45, 4.51, 17.32], [4.11, 0.99, 17.8], [1.22, 13.83, 18.28], [0.89, 2.11, 18.35], [4.54, 7.59, 18.39], [4.11, 11.64, 18.46], [1.32, 8.71, 18.93], [3.98, 5.18, 19.42], [2.71, 0.0, 19.51], [3.69, 2.54, 19.62], [1.39, 14.73, 19.62], [4.15, 6.77, 19.72], [0.03, 15.59, 19.92], [4.12, 11.21, 20.02], [5.34, 10.16, 20.37], [2.79, 7.38, 20.41], [3.97, 3.91, 20.42], [2.75, 10.42, 20.45], [1.4, 1.97, 20.57], [5.38, 7.08, 20.74], [1.78, 13.81, 20.89], [4.4, 12.47, 20.98], [5.34, 3.82, 21.31], [2.75, 3.99, 21.52], [3.98, 14.75, 21.71], [1.26, 11.81, 21.87], [4.07, 8.82, 22.14], [1.35, 5.88, 22.3], [2.68, 0.85, 22.5], [0.09, 1.02, 22.7], [0.93, 8.15, 23.04], [3.55, 6.81, 23.13], [-0.05, 13.55, 23.28], [4.02, 2.88, 23.44], [2.58, 10.21, 23.57], [1.45, 0.93, 23.58], [2.59, 13.35, 23.41], [-0.03, 10.46, 23.62], [1.19, 9.43, 23.97], [5.27, 5.04, 24.13], [1.26, 13.86, 24.21], [3.92, 5.93, 24.43], [1.68, 2.33, 24.31], [2.71, 4.84, 24.41], [1.36, 15.45, 24.59], [3.76, 11.79, 25.15], [1.26, 8.94, 25.49], [1.29, 12.98, 25.54], [4.38, 2.77, 25.97], [4.06, 6.75, 25.84], [1.23, 3.92, 26.06], [4.33, 0.44, 27.12], [2.32, 10.91, 26.97], [4.17, 13.54, 26.75], [1.11, 9.84, 26.85], [3.85, 2.03, 27.29], [5.21, 10.79, 26.77], [3.98, 6.05, 27.35], [5.32, 5.18, 27.49], [2.25, 2.11, 27.47], [3.73, 14.75, 27.68], [2.54, 5.37, 27.39], [0.87, 12.67, 27.74], [4.64, 2.44, 28.7], [1.04, 8.79, 28.04], [4.07, 7.0, 28.71], [4.72, 14.58, 29.03], [2.15, 14.79, 27.99], [1.19, 6.8, 28.78], [0.94, 0.76, 28.81], [1.0, 0.54, 52.03], [5.29, 2.57, 52.7], [5.26, 14.33, 52.58], [1.06, 4.53, 51.99], [4.06, 14.33, 50.54], [2.8, 0.57, 50.44], [2.77, 4.5, 50.41], [4.16, 2.58, 50.5], [1.39, 4.49, 48.48], [-0.03, 14.38, 48.48], [0.05, 2.54, 48.49], [1.43, 0.6, 48.42], [4.14, 2.53, 46.54], [2.76, 4.52, 46.5], [2.8, 0.57, 46.5], [4.07, 14.41, 46.46], [1.44, 0.56, 44.56], [0.06, 2.56, 44.52], [0.01, 14.39, 44.52], [1.41, 4.56, 44.48], [4.07, 14.38, 42.59], [2.79, 0.59, 42.55], [2.78, 4.54, 42.55], [4.14, 2.6, 42.51], [1.42, 4.53, 40.61], [-0.01, 14.41, 40.57], [0.08, 2.58, 40.57], [1.44, 0.63, 40.53], [4.14, 2.57, 38.64], [2.76, 4.56, 38.59], [2.8, 0.62, 38.6], [4.07, 14.45, 38.56], [1.44, 0.6, 36.66], [0.06, 2.6, 36.62], [0.01, 14.43, 36.62], [1.37, 12.49, 36.58], [4.1, 14.41, 34.66], [2.8, 0.63, 34.68], [2.78, 4.57, 34.65], [4.14, 2.64, 34.57], [1.47, 4.52, 32.7], [0.06, 14.42, 32.65], [0.06, 2.64, 32.57], [1.43, 0.72, 32.71], [4.0, 2.68, 30.62], [2.6, 12.38, 30.52], [2.88, 0.65, 30.9], [3.91, 14.38, 30.82], [0.95, 8.43, 52.03], [5.24, 10.46, 52.7], [5.3, 6.44, 52.58], [1.02, 12.42, 51.99], [4.1, 6.44, 50.54], [2.75, 8.46, 50.44], [2.72, 12.39, 50.41], [4.11, 10.47, 50.5], [1.34, 12.38, 48.48], [0.02, 6.49, 48.48], [0.01, 10.43, 48.49], [1.39, 8.5, 48.42], [4.09, 10.42, 46.54], [2.72, 12.41, 46.5], [2.75, 8.47, 46.5], [4.11, 6.52, 46.46], [1.39, 8.45, 44.56], [0.02, 10.45, 44.52], [0.05, 6.5, 44.52], [1.37, 12.45, 44.48], [4.12, 6.49, 42.59], [2.74, 8.49, 42.55], [2.73, 12.43, 42.55], [4.09, 10.49, 42.51], [1.37, 12.42, 40.61], [0.04, 6.52, 40.57], [0.03, 10.47, 40.57], [1.39, 8.52, 40.53], [4.09, 10.46, 38.64], [2.72, 12.45, 38.59], [2.75, 8.51, 38.6], [4.11, 6.56, 38.56], [1.39, 8.5, 36.66], [0.02, 10.49, 36.62], [0.05, 6.54, 36.62], [1.41, 4.6, 36.58], [4.14, 6.5, 34.64], [2.75, 8.49, 34.69], [2.73, 12.47, 34.65], [4.05, 10.53, 34.67], [1.44, 12.43, 32.68], [0.04, 6.5, 32.56], [0.05, 10.51, 32.78], [1.34, 8.54, 32.75], [3.82, 10.45, 31.19], [2.5, 4.52, 30.53], [2.59, 8.59, 30.81], [3.78, 6.6, 30.73]], "relaxed_positions_A": [[4.16, 8.81, 7.78], [4.36, 2.79, 7.98], [2.6, 10.46, 7.99], [-0.06, 10.71, 8.35], [1.25, 2.45, 8.21], [4.0, 0.8, 8.6], [0.51, 7.66, 8.44], [3.93, 12.67, 8.99], [2.92, 4.25, 9.18], [1.4, 10.67, 9.09], [3.04, 7.55, 9.3], [0.16, 4.46, 9.25], [1.49, 3.54, 9.39], [5.3, 14.54, 9.66], [1.48, 7.85, 9.73], [4.06, 15.57, 9.84], [1.75, 12.05, 9.82], [2.79, 14.56, 9.98], [1.4, 9.43, 10.16], [4.2, 5.78, 10.63], [1.45, 2.93, 10.93], [1.0, 6.94, 10.96], [4.53, 12.32, 11.07], [4.27, 0.71, 11.19], [1.28, 13.65, 11.57], [3.96, 10.02, 12.15], [2.75, 4.85, 12.31], [3.74, 7.36, 12.4], [1.52, 3.78, 12.32], [4.14, 11.61, 12.46], [0.16, 4.64, 12.59], [4.21, 0.27, 12.74], [-0.08, 15.01, 13.09], [2.79, 12.22, 13.13], [3.97, 8.76, 13.14], [2.75, 15.26, 13.17], [1.4, 6.82, 13.29], [-0.04, 11.92, 13.46], [1.87, 2.88, 13.61], [4.5, 1.54, 13.7], [5.34, 8.67, 14.03], [2.75, 8.84, 14.24], [4.08, 3.81, 14.43], [1.36, 0.88, 14.59], [4.07, 13.66, 14.86], [1.35, 10.73, 15.02], [2.68, 5.7, 15.22], [0.09, 5.87, 15.42], [0.93, 13.0, 15.76], [3.55, 11.66, 15.85], [0.04, 2.62, 16.0], [4.02, 7.72, 16.16], [2.58, 15.06, 16.29], [1.45, 5.78, 16.32], [2.63, 2.32, 16.33], [-0.01, 15.32, 16.36], [1.21, 14.27, 16.71], [5.3, 9.88, 16.82], [1.28, 2.92, 17.01], [3.94, 10.74, 17.11], [1.74, 7.15, 17.12], [2.71, 9.69, 17.22], [1.45, 4.51, 17.32], [4.11, 0.99, 17.8], [1.22, 13.83, 18.28], [0.89, 2.11, 18.35], [4.54, 7.59, 18.39], [4.11, 11.64, 18.46], [1.32, 8.71, 18.93], [3.98, 5.18, 19.42], [2.71, 0.0, 19.51], [3.69, 2.54, 19.62], [1.39, 14.73, 19.62], [4.15, 6.77, 19.72], [0.03, 15.59, 19.92], [4.12, 11.21, 20.02], [5.34, 10.16, 20.37], [2.79, 7.38, 20.41], [3.97, 3.91, 20.42], [2.75, 10.42, 20.45], [1.4, 1.97, 20.57], [5.38, 7.08, 20.74], [1.78, 13.81, 20.89], [4.4, 12.47, 20.98], [5.34, 3.82, 21.31], [2.75, 3.99, 21.52], [3.98, 14.75, 21.71], [1.26, 11.81, 21.87], [4.07, 8.82, 22.14], [1.35, 5.88, 22.3], [2.68, 0.85, 22.5], [0.09, 1.02, 22.7], [0.93, 8.15, 23.04], [3.55, 6.81, 23.13], [-0.05, 13.55, 23.28], [4.02, 2.88, 23.44], [2.58, 10.21, 23.57], [1.45, 0.93, 23.58], [2.59, 13.35, 23.41], [-0.03, 10.46, 23.64], [1.2, 9.43, 23.98], [5.27, 5.05, 24.15], [1.26, 13.86, 24.2], [3.92, 5.93, 24.44], [1.69, 2.34, 24.31], [2.71, 4.84, 24.42], [1.37, 15.45, 24.59], [3.78, 11.8, 25.11], [1.26, 8.93, 25.5], [1.28, 12.98, 25.54], [4.39, 2.77, 25.98], [4.03, 6.77, 25.85], [1.24, 3.92, 26.05], [4.33, 0.43, 27.16], [2.33, 10.91, 26.97], [4.17, 13.53, 26.76], [1.11, 9.84, 26.84], [3.85, 2.03, 27.3], [5.21, 10.79, 26.78], [3.97, 6.06, 27.35], [5.31, 5.2, 27.48], [2.25, 2.12, 27.5], [3.74, 14.74, 27.7], [2.54, 5.36, 27.42], [0.89, 12.66, 27.72], [4.65, 2.44, 28.71], [1.03, 8.81, 28.06], [4.06, 7.01, 28.72], [4.72, 14.57, 29.06], [2.17, 14.77, 28.04], [1.19, 6.81, 28.75], [0.94, 0.75, 28.82], [1.0, 0.55, 52.05], [5.29, 2.58, 52.72], [5.26, 14.34, 52.6], [1.06, 4.54, 52.01], [4.05, 14.34, 50.56], [2.79, 0.58, 50.46], [2.77, 4.51, 50.43], [4.16, 2.59, 50.52], [1.39, 4.5, 48.5], [-0.03, 14.39, 48.5], [0.05, 2.55, 48.51], [1.43, 0.61, 48.44], [4.14, 2.54, 46.56], [2.76, 4.53, 46.52], [2.8, 0.58, 46.52], [4.07, 14.42, 46.48], [1.44, 0.57, 44.58], [0.06, 2.57, 44.54], [0.01, 14.4, 44.54], [1.41, 4.57, 44.5], [4.07, 14.39, 42.61], [2.79, 0.6, 42.56], [2.78, 4.55, 42.57], [4.14, 2.61, 42.52], [1.42, 4.54, 40.63], [-0.01, 14.42, 40.59], [0.08, 2.59, 40.59], [1.44, 0.64, 40.55], [4.14, 2.58, 38.65], [2.76, 4.57, 38.61], [2.8, 0.62, 38.61], [4.07, 14.46, 38.57], [1.44, 0.61, 36.68], [0.06, 2.61, 36.64], [0.01, 14.44, 36.64], [1.37, 12.5, 36.6], [4.1, 14.42, 34.68], [2.8, 0.64, 34.7], [2.77, 4.58, 34.67], [4.15, 2.65, 34.57], [1.48, 4.53, 32.7], [0.05, 14.43, 32.66], [0.06, 2.66, 32.57], [1.43, 0.73, 32.72], [4.02, 2.7, 30.6], [2.57, 12.4, 30.54], [2.89, 0.67, 30.93], [3.89, 14.39, 30.83], [0.95, 8.44, 52.05], [5.24, 10.47, 52.72], [5.3, 6.45, 52.6], [1.01, 12.43, 52.01], [4.1, 6.45, 50.56], [2.75, 8.47, 50.46], [2.72, 12.4, 50.43], [4.11, 10.48, 50.52], [1.34, 12.39, 48.5], [0.02, 6.5, 48.5], [0.0, 10.44, 48.51], [1.39, 8.51, 48.44], [4.09, 10.43, 46.56], [2.72, 12.42, 46.52], [2.75, 8.48, 46.52], [4.11, 6.53, 46.48], [1.39, 8.46, 44.58], [0.01, 10.46, 44.54], [0.05, 6.51, 44.54], [1.37, 12.46, 44.5], [4.12, 6.5, 42.61], [2.74, 8.49, 42.56], [2.73, 12.44, 42.57], [4.09, 10.5, 42.52], [1.37, 12.43, 40.63], [0.04, 6.53, 40.59], [0.03, 10.48, 40.59], [1.39, 8.53, 40.55], [4.09, 10.47, 38.65], [2.72, 12.46, 38.61], [2.75, 8.52, 38.61], [4.11, 6.57, 38.57], [1.39, 8.5, 36.68], [0.01, 10.5, 36.64], [0.05, 6.55, 36.64], [1.41, 4.61, 36.6], [4.13, 6.51, 34.66], [2.74, 8.5, 34.7], [2.73, 12.49, 34.67], [4.05, 10.54, 34.67], [1.43, 12.44, 32.71], [0.03, 6.51, 32.57], [0.05, 10.52, 32.78], [1.34, 8.55, 32.74], [3.82, 10.47, 31.18], [2.51, 4.54, 30.54], [2.58, 8.62, 30.8], [3.77, 6.63, 30.73]], "largest_force_eV_per_A": 0.068}, "notes_on_the_results": {"warnings": ["Alone, the slab of La₂Si₂O₇ has states deep in its gap, as a face that isn't fully reconstructed does. Its bare levels, the dipole and the work may therefore be far from a real surface's, and so may the line-up where the crystals hardly bond."]}, "run_times": ["structure search with the learned potential PET-MAD and D3 (228 atoms): 880 s on 16 vCPUs (AMD EPYC).", "r²SCAN+rVV10 potentials and edges of a bulk crystal in our DFT code, 2 runs (4 to 44 atoms): 7 to 11 s each on 16 vCPUs (AMD EPYC, Intel Xeon).", "HSE06 band edges of a bulk crystal in our DFT code (44 atoms): 19 s on 60 vCPUs (AMD EPYC).", "HSE06 band edges of a bulk crystal in our DFT code (4 atoms): 6 s on 16 vCPUs (AMD EPYC).", "r²SCAN+rVV10 relaxation of a slab in our DFT code, 3 runs (96 to 228 atoms): 86 to 3,649 s each on 16 vCPUs (AMD EPYC, Intel Xeon).", "r²SCAN+rVV10 single point of a slab in our DFT code, 3 runs (96 to 228 atoms): 134 to 621 s each on 16 vCPUs (AMD EPYC, Intel Xeon)."]}